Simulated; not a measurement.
{"formula": "Ta3Se4", "space_group": "C2/m", "property": "orbital make-up of the electronic states", "method": {"name": "r²SCAN, with Löwdin's projections of the states", "program": "our DFT code", "known_error": "In our tests on 61 crystals, our DFT code and VASP agreed within 0.05 eV on a centre and 1 point on a share nine times in ten, but another choice of orbitals often changes a share by 10 to 60% of itself, and typically moves a centre by 0.1 eV, or by 0.3 for an early metal's d and 0.7 for a metal's p."}, "notes": ["Our DFT code projects the states on free atoms' orbitals, made orthogonal by Löwdin's method, and our own script averages over energy, so counts and shares are approximate.", "A shell's centre is the mean energy of the middle 80% of its filled states, over all its element's atoms, and its marks are the means around their 10% and 90% points. Its count includes its share of the bonds, so a formally empty shell has one too.", "Energies are from the Fermi level, and states are counted down to −17 eV. A shell may have gaps between its marks, so its centre is a mean and needn't be a level. Weight in a distant band can pull a mark far out, and the centre too.", "Densities of states are of both spins, and are converged to about 5%, except beside narrow peaks and in dips. Those at the Fermi level are averaged over about 0.1 eV, so beside a steep edge they take in its tail.", "The rest of the states lies in shells that aren't named, such as most elements' outer s, or in no orbital, as between the atoms. Most metals' empty p shells aren't projected on, so their neighbours' counts and shares take in part of that weight.", "These states are calculated without spin–orbit coupling, which would split Se 4p and Ta 5d.", "The remaining notes are on the crystal's structure and ground state.", "The magnetic orders were compared without spin–orbit coupling, which is strong on Ta, and can change which is lowest."], "caution": "The crystal's structure or ground state is in some doubt; see the notes after the results.", "structure": {"cell": {"a": 14.132, "b": 3.401, "c": 6.351, "beta": 114.28}, "sites": [["Ta", "2a", 0, 0, 0], ["Ta", "4i", 0.2563, 0, 0.3282], ["Se", "4i", 0.1018, 0, 0.4455], ["Se", "4i", 0.3615, 0, 0.0271]], "relaxed_in": "r²SCAN", "starting_structure": "a guess, made by putting other elements into another crystal's structure, and relaxing or resizing it with learned potentials"}, "values": {"filled_shells": {"Ta 5d": {"electrons_per_atom": 4.0, "centre_eV": -2.92, "lower_mark_eV": null, "upper_mark_eV": -0.4}, "Se 4p": {"electrons_per_atom": 4.4, "centre_eV": -4.54, "lower_mark_eV": -6.6, "upper_mark_eV": -2.4}}, "states_at_the_fermi_level_per_eV_per_atom": 0.42, "mean_states_per_eV_per_atom_in_ranges_from_the_fermi_level": {"−1.5 to 0 eV": 0.52, "−0.3 to 0 eV": 0.58, "0 to 0.3 eV": 0.31, "0 to 1.5 eV": 0.43}, "shares_at_the_fermi_level_percent": {"Ta 5d": 80, "Se 4p": 15, "the rest": 5}, "states_at_the_fermi_level_per_eV_per_atom_of_its_element": {"Ta 5d": 0.79, "Se 4p": 0.11}}, "ground_state": {"method": "r²SCAN", "program": "our DFT code", "energy_above_hull_meV_per_atom": 75, "magnetic_order": "antiferromagnetic"}, "notes_on_the_results": {"notes": ["Part of Ta 5d lies far down, among the s bands, which pull its lower mark down to −8.4 eV, so that isn't given as a value.", "Within 1.5 eV of the Fermi level the density of states, per eV and atom and averaged over about 0.1 eV, is highest (0.81) at the lower end of that range. Within 1.5 eV of the Fermi level it is lowest (0.19) at +0.45 eV.", "The remaining notes are on the crystal's structure and ground state.", "The crystal lies 75 meV per atom above another structure of this formula, one built by analogy with a form of Nb₃Se₄, in space group P6_3/m.", "Only some starts reach its moments, and DFT often gives such a metal moments that the real one lacks, so this one's may not be real."]}, "run_times": {"this_property": ["Our DFT code, r²SCAN single point with density of states (14 atoms, 6×6×6 k-mesh, 1,200-point k-mesh for the density of states, spin-polarised): 2.6 min on 16 vCPUs (AMD EPYC)."]}}